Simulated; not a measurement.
{"formula": "CaLaP", "space_group": "I4/mmm", "property": "Bader charges", "method": {"name": "r²SCAN+rVV10, with Bader's analysis of the density", "program": "our DFT code", "known_error": "In our tests on over 100 crystals, our DFT code's and VASP's mean charges of an element differed by 0.01 e in the median, and by about 0.3 e at most, in perchlorates, where our DFT code's match a calculation with all the electrons."}, "notes": ["A Bader charge is not an oxidation state: in a salt it's usually smaller, and in an alloy it also counts how the atoms share the space.", "Our own script averages the atoms' charges, and gives any maximum of the density on a bond between two like atoms of a non-metal or metalloid to those atoms.", "Electrons between the atoms, as in an electride, count as an atom's unless the density has a maximum there."], "caution": "The crystal's structure or ground state is in some doubt; see the notes after the results.", "structure": {"cell": {"a": 4.39, "c": 16.294}, "sites": [["Ca", "4c", 0, 0.5, 0], ["La", "4e", 0, 0, 0.1808], ["P", "4e", 0, 0, 0.3709]], "relaxed_in": "r²SCAN+rVV10", "starting_structure": "a guess, made by putting other elements into a structure that a learned potential had relaxed, and scaling its cell"}, "values": {"mean_charges_e": {"Ca": 1.14, "La": 1.15, "P": -2.02}, "mean_basin_volumes_Å3": {"Ca": 15.1, "La": 27.5, "P": 33.3}, "electrons_outside_the_atoms_per_formula_unit": 0.26}, "ground_state": {"method": "r²SCAN+rVV10", "program": "our DFT code", "energy_above_hull_meV_per_atom": 100, "magnetic_order": "antiferromagnetic"}, "notes_on_the_results": {"notes": ["The density has maxima away from the nuclei, whose 0.26 electrons per formula unit belong to no atom.", "The basins leave out 3% of the cell, where the density is under 0.001 electrons per bohr³ or belongs to no atom.", "The remaining notes are on the crystal's structure and ground state.", "Only some starts reach its moments, and DFT often gives such a metal moments that the real one lacks, so this one's may not be real."]}, "run_times": {"this_property": ["Our DFT code, r²SCAN+rVV10 single point with Bader charges, 2 runs (12 atoms, 363 k-points, spin-polarised): 46 to 51 s each on 16 vCPUs (AMD EPYC)."]}}